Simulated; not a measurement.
{"formula": "FrTlF3", "space_group": "Fm-3m", "property": "band gap", "method": {"name": "HSE06, without phonons or spin–orbit coupling, but for the values that name the coupling", "program": "dft", "known_error": "In our tests on 150 semiconductors to which it gave 1 to 4 eV, HSE06 missed the measured gap by 0.3 eV on average, and was up to about 1 eV too narrow in ionic ones."}, "notes": ["HSE06's band edges were sought on its k-mesh, at points where the ground state's bands lie at or near their edges, and where its own levels pointed to a narrower gap. So a place that symmetry doesn't fix is usually taken from those bands, and is only rough.", "The change that spin–orbit coupling makes to the gap is from HSE06 made self-consistent with it.", "Coordinates of k are in the reciprocal axes of the conventional cell.", "The remaining notes are on the crystal's structure and ground state.", "Nearly all the compounds of Fr from which the hull is built are copies of like elements' compounds, so a missing competing phase is likelier than usual."], "structure": {"cell": {"a": 9.632}, "sites": [["Fr", "8c", 0.25, 0.25, 0.25], ["Tl", "4a", 0, 0, 0], ["Tl", "4b", 0.5, 0.5, 0.5], ["F", "24e", 0.2259, 0, 0]], "relaxed_in": "r²SCAN", "starting_structure": "a guess, made by putting other elements into another crystal's structure, with its cell estimated from like compounds, by learned potentials and a fit to DFT's volumes"}, "values": {"band_gap_eV": 3.45, "gap_type": "indirect", "valence_top_at": "X", "conduction_bottom_at": "L", "least_direct_gap_eV": 4.03, "least_direct_gap_at": "near k = (0.83, 0.57, 0.08)", "band_gap_with_spin_orbit_eV": 3.42, "least_direct_gap_with_spin_orbit_eV": 4.01}, "ground_state": {"method": "r²SCAN", "program": "dft", "energy_above_hull_meV_per_atom": 0, "band_gap_eV": 2.7, "band_gap_with_spin_orbit_eV": 2.67, "magnetic_order": "none"}, "run_times": {"this_property": ["HSE06 single point with band energies, 2 runs (10 atoms): 7 s (16 k-points, bands at 2 k-points) and 8 s (4×4×4 k-mesh, bands at 1 k-point) on 16 vCPUs (AMD EPYC).", "HSE06+SOC single point with band energies (10 atoms, 16 k-points, bands at 2 k-points): 4.2 min on 32 vCPUs (Intel Xeon).", "Together these used 2.3 vCPU-hours."]}}